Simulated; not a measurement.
{"formula": "BaSn3Sb4", "space_group": "Pnma", "property": "orbital make-up of the electronic states", "method": {"name": "r²SCAN+rVV10, with Löwdin's projections of the states", "program": "our DFT code", "known_error": "In our tests on 61 crystals, our DFT code and VASP agreed within 0.05 eV on a centre and 1 point on a share nine times in ten, but another choice of orbitals often changes a share by 10 to 60% of itself, and typically moves a centre by 0.1 eV, or by 0.3 for an early metal's d and 0.7 for a metal's p."}, "notes": ["Our DFT code projects the states on free atoms' orbitals, made orthogonal by Löwdin's method, and our own script averages over energy, so counts and shares are approximate.", "A shell's centre is the mean energy of the middle 80% of its filled states, over all its element's atoms, and its marks are the means around their 10% and 90% points. Its count includes its share of the bonds, so a formally empty shell has one too.", "Energies are from the Fermi level, and states are counted down to −17 eV. A shell may have gaps between its marks, so its centre is a mean and needn't be a level. Weight in a distant band can pull a mark far out, and the centre too.", "Densities of states are of both spins, and are converged to about 5%, except beside narrow peaks and in dips. Those at the Fermi level are averaged over about 0.1 eV, so beside a steep edge they take in its tail.", "The rest of the states lies in shells that aren't named, such as most elements' outer s, or in no orbital, as between the atoms. Most metals' empty p shells aren't projected on, so their neighbours' counts and shares take in part of that weight.", "The empty d shell of Ba is projected on for the shares, and not for the counts.", "The d shell of Ba is wide enough to take in part of the neighbours' states, so its weight at the Fermi level can be too high.", "These states are calculated without spin–orbit coupling, which would split Ba 5p, Sb 5p and Sn 5p."], "caution": "The crystal's structure or ground state is in some doubt; see the notes after the results.", "structure": {"cell": {"a": 10.264, "b": 4.403, "c": 23.889}, "sites": [["Ba", "4c", 0.0555, 0.25, 0.1314], ["Sn", "4c", 0.2695, 0.25, 0.2509], ["Sn", "4c", 0.3488, 0.25, 0.0112], ["Sn", "4c", 0.4654, 0.25, 0.8491], ["Sb", "4c", 0.0452, 0.25, 0.764], ["Sb", "4c", 0.0721, 0.25, 0.9738], ["Sb", "4c", 0.199, 0.25, 0.59], ["Sb", "4c", 0.2014, 0.25, 0.3705]], "relaxed_in": "r²SCAN+rVV10", "starting_structure": "a guess, made by putting other elements into another crystal's structure, and relaxing or resizing it with learned potentials"}, "values": {"filled_shells": {"Ba 5p": {"electrons_per_atom": 6.0, "centre_eV": -13.82, "lower_mark_eV": -14.0, "upper_mark_eV": -13.2}, "Sn 5s": {"electrons_per_atom": 1.6, "centre_eV": -6.99, "lower_mark_eV": -10.6, "upper_mark_eV": -2.4}, "Sn 5p": {"electrons_per_atom": 2.3, "centre_eV": -3.2, "lower_mark_eV": null, "upper_mark_eV": -1.2}, "Sb 5s": {"electrons_per_atom": 1.7, "centre_eV": -9.33, "lower_mark_eV": -11.2, "upper_mark_eV": -5.1}, "Sb 5p": {"electrons_per_atom": 3.6, "centre_eV": -2.73, "lower_mark_eV": -6.5, "upper_mark_eV": -1.1}}, "states_at_the_fermi_level_per_eV_per_atom": 0.029, "mean_states_per_eV_per_atom_in_ranges_from_the_fermi_level": {"−1.5 to 0 eV": 0.42, "−0.3 to 0 eV": 0.041, "0 to 0.3 eV": 0.03, "0 to 1.5 eV": 0.37}, "shares_at_the_fermi_level_percent": {"Sb 5p": 46, "Sn 5p": 20, "Ba 5d": 11, "Sn 5s": 11, "Sb 5s": 8, "the rest": 4}, "states_at_the_fermi_level_per_eV_per_atom_of_its_element": {"Ba 5d": 0.026, "Sn 5s": 0.009, "Sn 5p": 0.015, "Sb 5s": 0.005, "Sb 5p": 0.027}}, "ground_state": {"method": "r²SCAN+rVV10", "program": "our DFT code", "energy_above_hull_meV_per_atom": 0, "magnetic_order": "none"}, "notes_on_the_results": {"notes": ["Part of Sn 5p lies far down, among the s bands, which pull its lower mark down to −9.2 eV, so that isn't given as a value.", "Within 1.5 eV of the Fermi level the density of states, per eV and atom and averaged over about 0.1 eV, is highest (1.01) at −1.40 eV. Within 1.5 eV of the Fermi level it is lowest (0.020) at +0.05 eV.", "The remaining notes are on the crystal's structure and ground state.", "The ground state's bands, in r²SCAN+rVV10, touch or overlap only slightly, and that functional can close a real gap."]}, "run_times": {"this_property": ["Our DFT code, r²SCAN+rVV10 single point with density of states, 2 runs (32 atoms, 96 k-points, 315-point k-mesh for the density of states): 7.6 to 8.9 min each on 16 vCPUs (Intel Xeon).", "Of these, the runs added for the analysis of the shells (methods run: r²SCAN+rVV10) used 2.4 vCPU-hours.", "Of these, the runs added for the analysis of the Fermi level (methods run: r²SCAN+rVV10) used 2.0 vCPU-hours.", "A calculation may also rest on runs that weren't added for it."]}}